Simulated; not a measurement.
{"formula": "V6Ge5", "space_group": "Ibam", "property": "orbital make-up of the electronic states", "method": {"name": "r²SCAN, with Löwdin's projections of the states", "program": "our DFT code", "known_error": "In our tests on 61 crystals, our DFT code and VASP agreed within 0.05 eV on a centre and 1 point on a share nine times in ten, but another choice of orbitals often changes a share by 10 to 60% of itself, and typically moves a centre by 0.1 eV, or by 0.3 for an early metal's d and 0.7 for a metal's p."}, "notes": ["Our DFT code projects the states on free atoms' orbitals, made orthogonal by Löwdin's method, and our own script averages over energy, so counts and shares are approximate.", "A shell's centre is the mean energy of the middle 80% of its filled states, over all its element's atoms, and its marks are the means around their 10% and 90% points. Its count includes its share of the bonds, so a formally empty shell has one too.", "Energies are from the Fermi level, and states are counted down to −17 eV. A shell may have gaps between its marks, so its centre is a mean and needn't be a level. Weight in a distant band can pull a mark far out, and the centre too.", "Densities of states are of both spins, and are converged to about 5%, except beside narrow peaks and in dips. Those at the Fermi level are averaged over about 0.1 eV, so beside a steep edge they take in its tail.", "The rest of the states lies in shells that aren't named, such as most elements' outer s, or in no orbital, as between the atoms. Most metals' empty p shells aren't projected on, so their neighbours' counts and shares take in part of that weight.", "The remaining notes are on the crystal's structure and ground state.", "r²SCAN can give a metal moments that are too large, or that the real one lacks, and can choose the wrong order.", "r²SCAN's large moments on V made several metals' volumes over 5% too large in our tests."], "caution": "The crystal's structure or ground state is in some doubt; see the notes after the results.", "structure": {"cell": {"a": 7.636, "b": 16.494, "c": 5}, "sites": [["V", "8g", 0, 0.3091, 0.25], ["V", "8j", 0.115, 0.1475, 0], ["V", "8j", 0.2461, 0.4346, 0], ["Ge", "4a", 0, 0, 0.25], ["Ge", "8j", 0.0981, 0.5665, 0], ["Ge", "8j", 0.1993, 0.7885, 0]], "relaxed_in": "r²SCAN", "starting_structure": "a guess, made by putting other elements into another crystal's structure, and relaxing or resizing it with learned potentials"}, "values": {"filled_shells": {"V 3d": {"electrons_per_atom": 4.0, "centre_eV": -1.87, "lower_mark_eV": -4.8, "upper_mark_eV": -0.4}, "Ge 4s": {"electrons_per_atom": 1.4, "centre_eV": -9.4, "lower_mark_eV": -11.7, "upper_mark_eV": -5.2}, "Ge 4p": {"electrons_per_atom": 3.0, "centre_eV": -3.76, "lower_mark_eV": -7.5, "upper_mark_eV": -1.7}}, "states_at_the_fermi_level_per_eV_per_atom": 0.53, "mean_states_per_eV_per_atom_in_ranges_from_the_fermi_level": {"−1.5 to 0 eV": 0.68, "−0.3 to 0 eV": 0.57, "0 to 0.3 eV": 0.5, "0 to 1.5 eV": 0.88}, "shares_at_the_fermi_level_percent": {"V 3d": 89, "Ge 4p": 6, "Ge 4s": 1, "the rest": 3}, "states_at_the_fermi_level_per_eV_per_atom_of_its_element": {"V 3d": 0.87, "Ge 4s": 0.014, "Ge 4p": 0.076}}, "ground_state": {"method": "r²SCAN", "program": "our DFT code", "energy_above_hull_meV_per_atom": 19, "magnetic_order": "ferrimagnetic", "kind_of_order_is_decided_in_this_method": false}, "notes_on_the_results": {"notes": ["Within 1.5 eV of the Fermi level the density of states, per eV and atom and averaged over about 0.1 eV, is highest (1.18) at +1.10 eV. Within 1.5 eV of the Fermi level it is lowest (0.48) at +0.15 eV.", "The remaining notes are on the crystal's structure and ground state.", "The magnetic order is undecided, since the lowest states are too close to rank with confidence.", "In its magnetic order, a distortion shifts atoms by up to 0.02 Å, which is averaged out in the structure that is given."]}, "run_times": {"this_property": ["Our DFT code, r²SCAN single point with density of states (22 atoms, 8×8×8 k-mesh, 14×14×14 k-mesh for the density of states, spin-polarised): 11 min on 16 vCPUs (AMD EPYC)."]}}